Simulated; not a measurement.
{"material": "P4₂/n Hf₃Ge(100) on Cmc2₁ SrBi₂Ta₂O₉(100)", "family": "metals on semiconductors and insulators", "design": {"substrate": "SrBi2Ta2O9", "film": "Hf3Ge", "fit": 1}, "method": "One abrupt interface between two stoichiometric slabs in vacuum, at 0 K, with the film strained to the substrate. Indices are on the axes of each space group's standard setting. Each crystal was relaxed beforehand in r²SCAN+rVV10 in VASP. The learned potential PET-MAD ranked its faces and endings, and with D3 chose the arrangement, and but for magnetic metals and some other magnets set the film's thinning and inner displacements and each slab's far face, which DFT holds as they are. r²SCAN+rVV10 in our DFT code (PAW, 480 eV, dipole correction) relaxed up to 6 Å on each side of the interface, and the same atoms of each slab alone, for up to three pairs of endings. The values are those of the pair with the highest work of separation less the cost of its two cuts, which is the potential's less what the bare slabs gain in DFT. That pair's bare substrate is then looked up in a table, made once beforehand, of the slabs that this library's calculations relaxed for the same cut of that face. The lowest in the same cell and on the same k-mesh is taken, unless one on another mesh, or in a smaller cell that tiles this one, is clearly lower. Any with more paired anions is passed over. The table's slab is run as it stands, in this cell and on this k-mesh, and here it's 0.24 J/m² lower than the search's own. So the work of separation, the substrate's bare levels and the dipole are that slab's. The bare film is the search's own, and may not be its lowest. The field that carries the joined cell's band edges to the interface is still fitted with the search's own slab. Band edges are those of the unstrained bulk crystals in HSE06, plus any spin–orbit shift, lined up by the atoms' potentials in each slab's middle, and followed to the interface along any field there. The spin–orbit shifts of SrBi₂Ta₂O₉ are HSE06's own, on that build. They're how far the whole zone's edges move, against the mean potential, when the coupling is turned on.", "check_against_measurements": {"summary": "The barriers were compared with published measurements on 249 pairs, whatever face was measured and with a pair's two barriers related by its measured gap, and were 0.45 eV off for electrons and 0.53 for holes (root mean square), with the largest misses on wide gaps. Their differences between two substrates under one metal beat predicting none, though for electrons only narrowly without the gaps of over 5 eV, but those between two metals on one substrate didn't: they were 0.44 eV off against 0.38, though 70% of those measured at 0.2 eV or more had the right sign. The works were compared with those of 62 pairs, mostly from liquid drops on ceramics or glass and then raised by 28% (the median by which the solid metals' calculated surface energies exceed their liquids' measured surface tensions), and were 0.76 J/m² too high on average, most of all on nitrides, SiC and diamond, and their differences were worse than predicting none (1.04 against 0.54 J/m²). The dipole is unchecked. Where two metals' barriers were calculated to differ by 0.65 eV or more, the measured difference was typically a third of that, so a ranking of metals is the calculation's, and may not hold in real contacts. The 25 electron barriers that were calculated at 0.6 eV or less, with 1.5 eV or more for holes, were 0.5 eV too low on average. About a fifth of the library was added after this comparison: most of its magnets, ordered alloys and semimetals, every crystal of over 24 atoms, and those with Pr, Nd or a noble gas. Eleven electron barriers with those metals, seven of them Cr's, were then 0.77 eV off, or 0.43 without Cr on BN, which was 2.2 eV too low. Three more were stopped unfinished.", "properties": {"electron barrier": {"bar": "missed, with an error in a change of substrate of 0.63 eV, against a bar of 0.40 and 1.31 for predicting no change", "least_change_taken_as_resolved": "0.65 eV"}, "hole barrier": {"bar": "missed, with an error in a change of substrate of 0.80 eV, against a bar of 0.40 and 1.71 for predicting no change", "least_change_taken_as_resolved": "0.8 eV"}}, "failed": {"a barrier's change between two metals on one substrate": "an error of 0.44 eV, against a bar of 0.40 and 0.38 for predicting no change", "work of separation": "an error in a change of 1.04 J/m², against a bar of 0.45 and 0.54 for predicting no change"}}, "known_limit": "Against measurements of liquid metals on crystals with a gap, this method's works of separation did worse than predicting no change. They are those of ideal, clean faces, and can be many times the measured ones, above all on diamond, SiC and nitrides. Our DFT code often warns that a k-mesh, which is shifted off Γ, lacks the crystal's symmetry. For 107 bulk crystals with that warning, the HSE06 gaps were within 0.1 eV of VASP's. Its effect on the slabs is untested.", "warnings": ["Only those faces of SrBi₂Ta₂O₉ that have small cells were tried, so it may have one of lower energy.", "Only those faces of Hf₃Ge that have small cells were tried, so it may have one of lower energy.", "Nothing tests how far the two crystals would react in time, or whether this interface could be grown. Other faces, endings or oxygen contents can give very different values."], "caution": "Some of these results are doubtful; see the notes after them.", "substrate": {"formula": "SrBi2Ta2O9", "space_group": "Cmc2_1", "lattice_lengths_A": [24.755, 5.533, 5.518], "face": "(100)", "cells_in_the_ending": 1, "outer_planes_before_relaxing": "O₂, Bi₂ at 1.3 Å, O₂ at 2.3 Å (the cut goes through a plane of O₄, and leaves it partly filled, with O₂)", "on_the_relaxed_bare_face": "each element's outermost atom lies at a depth of 0.0 Å for Bi, 0.6 Å for O, 4.9 Å for Ta and 7.1 Å for Sr", "hse06_gap_eV": 3.74, "r2scan_rvv10_gap_without_spin_orbit_coupling_eV": 2.9, "spin_orbit_coupling_included": true, "bare_ionisation_energy_eV": 5.98, "bare_electron_affinity_eV": 2.24}, "film": {"formula": "Hf3Ge", "space_group": "P4_2/n", "lattice_lengths_A": [10.888, 10.888, 5.394], "face": "(100)", "cells_in_the_ending": 1, "outer_planes_before_relaxing": "Hf₂, Hf at 0.6 Å, HfGe at 1.2 Å, Hf at 1.5 Å", "on_the_relaxed_bare_face": "each element's outermost atom lies at a depth of 0.0 Å for Hf and 0.9 Å for Ge", "note": "The lattice lengths are the unstrained crystal's, and the bare levels the strained film's.", "bare_work_function_eV": 3.68}, "fit": "1 cell of Hf₃Ge(100) on 2 of SrBi₂Ta₂O₉(100), with [001] along [001], in 61.1 Å² and 160 atoms; the film is strained by +2.3% and +1.6% in the plane and −1.3% along its normal", "values": {"electron_barrier_eV": 0.33, "hole_barrier_eV": 3.41, "work_of_separation_J_per_m2": 5.0, "shortest_distance_across_A": 1.94, "interface_dipole_eV": 1.1}, "standard_errors": {}, "definitions": {"electron_barrier_eV": "The substrate's conduction edge less the Fermi level.", "hole_barrier_eV": "The Fermi level less the substrate's valence edge.", "work_of_separation_J_per_m2": "The energy to part the interface into two relaxed slabs, with the film still strained.", "shortest_distance_across_A": "The shortest distance between an atom of the substrate and one of the film.", "interface_dipole_eV": "How far joining raises the film's levels against the substrate's, from where a common vacuum level puts them."}, "search": ["the learned potential PET-MAD, with D3's dispersion, relaxed 48 placings of 3 pairs of endings, and has a work of separation of 4.72 J/m² for this one, against its own bare slabs", "SrBi₂Ta₂O₉ ends, before relaxing and in one cell of its face, in O₂, Bi₂ at 1.3 Å, O₂ at 2.3 Å (the cut goes through a plane of O₄, and leaves it partly filled, with O₂)", "Hf₃Ge ends, before relaxing and in one cell of its face, in Hf₂, Hf at 0.6 Å, HfGe at 1.2 Å, Hf at 1.5 Å"], "other_endings": ["with Hf₃Ge ending in HfGe, HfGe at 0.8 Å, Hf₂ at 1.5 Å, Hf at 2.0 Å, the search's own cells rank 1.02 J/m² behind in the same DFT, and that pair was taken no further", "with Hf₃Ge ending in HfGe, Hf₂ at 0.7 Å, Hf at 1.2 Å, HfGe at 1.8 Å, the search's own cells rank 1.30 J/m² behind in the same DFT, and that pair was taken no further"], "bonding": "shortest distance across 1.94 Å (Hf–O, the film's atom first); contacts within 1.17 times their covalent radii and 0.7 Å of both atoms' shortest: Hf–O 19.7 per nm² at 1.94–2.16 Å, Hf–Bi 1.6 per nm² at 3.04 Å", "structure": {"cell_A": [[5.518, 0.0, 0.0], [0.0, 11.066, 0.0], [0.0, 0.0, 56.0]], "symbols": "O O Bi Bi O O Ta Ta O O O O Sr Sr O O O O O O Ta Ta O O Bi Bi O O O O Bi Bi O O Ta Ta O O O O Sr Sr O O O O Ta Ta O O O O Bi Bi O O O O Bi Bi O O Ta Ta O O O O Sr Sr O O O O O O Ta Ta O O Bi Bi O O O O Bi Bi O O Ta Ta O O O O Sr Sr O O O O Ta Ta O O O O Bi Bi O O Ge Hf Hf Ge Hf Hf Hf Hf Ge Hf Hf Ge Hf Hf Hf Hf Ge Hf Hf Ge Hf Hf Hf Hf Ge Hf Hf Ge Hf Hf Hf Hf Ge Hf Hf Ge Hf Hf Hf Hf Ge Hf Hf Ge Hf Hf Hf Hf", "substrate_atoms": 112, "positions_from_the_learned_potential_A": [[1.39, 0.34, 7.24], [4.15, 5.21, 7.24], [5.3, 0.95, 8.35], [2.54, 4.6, 8.34], [2.87, 0.78, 9.65], [0.11, 4.76, 9.65], [2.83, 1.35, 11.45], [0.07, 4.18, 11.45], [4.29, 2.71, 11.39], [1.53, 2.82, 11.4], [1.44, 0.04, 11.91], [4.2, 5.49, 11.91], [2.79, 4.14, 13.53], [0.03, 1.39, 13.53], [0.13, 3.92, 13.53], [2.89, 1.61, 13.53], [4.17, 5.45, 15.24], [1.41, 0.08, 15.24], [1.6, 2.88, 15.63], [4.36, 2.65, 15.63], [0.07, 4.16, 15.63], [2.83, 1.37, 15.63], [0.15, 4.5, 17.48], [2.91, 1.03, 17.48], [2.55, 4.32, 18.47], [5.3, 1.22, 18.47], [1.3, 2.82, 19.69], [4.06, 2.71, 19.69], [4.06, 5.48, 19.75], [1.3, 0.05, 19.75], [5.3, 3.98, 20.96], [2.55, 1.55, 20.96], [2.91, 3.8, 21.96], [0.15, 1.73, 21.96], [2.83, 4.14, 23.81], [0.07, 1.39, 23.81], [4.36, 5.42, 23.81], [1.6, 0.12, 23.81], [1.41, 2.85, 24.19], [4.17, 2.68, 24.19], [2.79, 1.37, 25.91], [0.03, 4.16, 25.91], [0.13, 1.16, 25.91], [2.89, 4.38, 25.91], [4.23, 2.74, 27.59], [1.45, 2.8, 27.56], [0.12, 1.43, 27.94], [2.84, 4.14, 28.02], [1.49, 0.02, 27.84], [4.26, 5.51, 28.01], [0.31, 1.56, 29.85], [2.8, 3.58, 29.8], [2.07, 2.16, 31.21], [0.64, 4.77, 32.57], [3.67, 3.24, 32.8], [0.05, 0.51, 32.76], [1.39, 5.88, 7.24], [4.15, 10.75, 7.24], [5.3, 6.48, 8.35], [2.54, 10.13, 8.34], [2.87, 6.31, 9.65], [0.11, 10.29, 9.65], [2.83, 6.89, 11.45], [0.07, 9.71, 11.45], [4.29, 8.24, 11.39], [1.53, 8.35, 11.4], [1.44, 5.57, 11.91], [4.2, 11.02, 11.91], [2.79, 9.67, 13.53], [0.03, 6.92, 13.53], [0.13, 9.46, 13.53], [2.89, 7.14, 13.53], [4.17, 10.98, 15.24], [1.41, 5.62, 15.24], [1.6, 8.42, 15.63], [4.36, 8.18, 15.63], [0.07, 9.69, 15.63], [2.83, 6.91, 15.63], [0.15, 10.03, 17.48], [2.91, 6.57, 17.48], [2.55, 9.85, 18.47], [5.3, 6.75, 18.47], [1.3, 8.35, 19.69], [4.06, 8.25, 19.69], [4.06, 11.01, 19.75], [1.3, 5.59, 19.75], [5.3, 9.52, 20.96], [2.55, 7.08, 20.96], [2.91, 9.33, 21.96], [0.15, 7.27, 21.96], [2.83, 9.67, 23.81], [0.07, 6.93, 23.81], [4.36, 10.95, 23.81], [1.6, 5.65, 23.81], [1.41, 8.38, 24.19], [4.17, 8.22, 24.19], [2.79, 6.91, 25.91], [0.03, 9.69, 25.91], [0.13, 6.69, 25.91], [2.89, 9.91, 25.91], [4.2, 8.27, 27.58], [1.45, 8.3, 27.57], [0.06, 6.92, 27.95], [2.78, 9.64, 28.01], [1.49, 5.56, 28.0], [4.26, 11.06, 28.15], [0.09, 7.48, 29.81], [2.77, 9.5, 29.86], [3.04, 6.27, 31.49], [4.41, 10.89, 30.63], [4.61, 9.04, 32.62], [1.53, 9.15, 32.69], [4.75, 4.98, 48.76], [2.08, 5.69, 48.63], [2.05, 8.92, 48.11], [4.9, 9.64, 48.1], [3.55, 2.9, 47.46], [0.65, 0.85, 47.18], [4.63, 7.12, 47.09], [0.67, 4.21, 46.51], [1.83, 6.93, 46.28], [3.37, 10.89, 46.2], [0.58, 9.38, 45.42], [2.15, 2.25, 45.27], [3.36, 4.95, 45.15], [4.88, 2.11, 44.66], [3.24, 8.29, 44.27], [0.44, 6.17, 43.98], [4.5, 10.65, 43.54], [1.78, 0.26, 43.41], [1.77, 3.4, 42.81], [4.5, 4.08, 42.68], [0.4, 8.56, 42.23], [3.18, 6.42, 41.95], [4.86, 1.54, 41.58], [3.29, 9.76, 41.14], [2.15, 1.39, 40.92], [0.53, 5.36, 40.8], [3.36, 3.84, 40.05], [1.75, 7.81, 39.93], [0.61, 10.51, 39.71], [4.55, 7.66, 39.26], [0.71, 2.77, 38.89], [3.51, 0.61, 38.68], [4.9, 5.12, 38.15], [2.1, 5.8, 38.04], [2.02, 8.85, 37.35], [4.84, 9.57, 37.3], [3.49, 3.06, 36.87], [0.44, 0.92, 36.7], [4.57, 7.06, 36.18], [0.59, 4.21, 35.69], [1.78, 6.79, 35.51], [3.24, 10.98, 35.65], [0.28, 10.07, 34.11], [1.98, 2.1, 34.78], [3.37, 4.77, 34.14], [4.77, 1.96, 33.86], [3.06, 8.37, 33.66], [0.39, 7.73, 31.67]], "relaxed_positions_A": [[1.39, 0.34, 7.24], [4.15, 5.21, 7.24], [5.3, 0.95, 8.35], [2.54, 4.6, 8.34], [2.87, 0.78, 9.65], [0.11, 4.76, 9.65], [2.83, 1.35, 11.45], [0.07, 4.18, 11.45], [4.29, 2.71, 11.39], [1.53, 2.82, 11.4], [1.44, 0.04, 11.91], [4.2, 5.49, 11.91], [2.79, 4.14, 13.53], [0.03, 1.39, 13.53], [0.13, 3.92, 13.53], [2.89, 1.61, 13.53], [4.17, 5.45, 15.24], [1.41, 0.08, 15.24], [1.6, 2.88, 15.63], [4.36, 2.65, 15.63], [0.07, 4.16, 15.63], [2.83, 1.37, 15.63], [0.15, 4.5, 17.48], [2.91, 1.03, 17.48], [2.55, 4.32, 18.47], [5.3, 1.22, 18.47], [1.3, 2.82, 19.69], [4.06, 2.71, 19.69], [4.06, 5.48, 19.75], [1.3, 0.05, 19.75], [5.3, 3.98, 20.96], [2.55, 1.55, 20.96], [2.91, 3.8, 21.96], [0.15, 1.73, 21.96], [2.83, 4.14, 23.81], [0.07, 1.39, 23.81], [4.36, 5.42, 23.81], [1.6, 0.12, 23.81], [1.41, 2.85, 24.19], [4.17, 2.68, 24.19], [2.79, 1.37, 25.91], [0.03, 4.16, 25.91], [0.13, 1.16, 25.91], [2.89, 4.38, 25.91], [4.21, 2.72, 27.59], [1.44, 2.81, 27.59], [0.12, 1.44, 27.97], [2.86, 4.15, 28.04], [1.5, 0.03, 27.82], [4.29, 5.5, 28.0], [0.26, 1.53, 29.87], [2.81, 3.69, 29.82], [2.22, 2.3, 31.4], [0.93, 5.01, 32.72], [3.99, 3.26, 32.62], [0.44, 0.4, 32.64], [1.39, 5.88, 7.24], [4.15, 10.75, 7.24], [5.3, 6.48, 8.35], [2.54, 10.13, 8.34], [2.87, 6.31, 9.65], [0.11, 10.29, 9.65], [2.83, 6.89, 11.45], [0.07, 9.71, 11.45], [4.29, 8.24, 11.39], [1.53, 8.35, 11.4], [1.44, 5.57, 11.91], [4.2, 11.02, 11.91], [2.79, 9.67, 13.53], [0.03, 6.92, 13.53], [0.13, 9.46, 13.53], [2.89, 7.14, 13.53], [4.17, 10.98, 15.24], [1.41, 5.62, 15.24], [1.6, 8.42, 15.63], [4.36, 8.18, 15.63], [0.07, 9.69, 15.63], [2.83, 6.91, 15.63], [0.15, 10.03, 17.48], [2.91, 6.57, 17.48], [2.55, 9.85, 18.47], [5.3, 6.75, 18.47], [1.3, 8.35, 19.69], [4.06, 8.25, 19.69], [4.06, 11.01, 19.75], [1.3, 5.59, 19.75], [5.3, 9.52, 20.96], [2.55, 7.08, 20.96], [2.91, 9.33, 21.96], [0.15, 7.27, 21.96], [2.83, 9.67, 23.81], [0.07, 6.93, 23.81], [4.36, 10.95, 23.81], [1.6, 5.65, 23.81], [1.41, 8.38, 24.19], [4.17, 8.22, 24.19], [2.79, 6.91, 25.91], [0.03, 9.69, 25.91], [0.13, 6.69, 25.91], [2.89, 9.91, 25.91], [4.19, 8.27, 27.64], [1.44, 8.33, 27.54], [0.09, 6.92, 28.0], [2.81, 9.67, 27.95], [1.52, 5.58, 27.97], [4.26, 11.03, 28.12], [0.23, 7.39, 29.84], [2.54, 9.45, 29.85], [3.29, 6.28, 31.38], [4.67, 10.94, 30.82], [5.36, 8.76, 32.61], [2.32, 9.45, 32.71], [5.17, 4.95, 48.62], [2.5, 5.66, 48.49], [2.47, 8.88, 47.98], [5.31, 9.61, 47.96], [3.97, 2.87, 47.33], [1.07, 0.82, 47.05], [5.05, 7.09, 46.95], [1.08, 4.17, 46.37], [2.24, 6.89, 46.14], [3.78, 10.85, 46.06], [1.0, 9.35, 45.28], [2.56, 2.22, 45.13], [3.78, 4.92, 45.01], [5.3, 2.08, 44.52], [3.65, 8.26, 44.13], [0.86, 6.14, 43.85], [4.92, 10.62, 43.41], [2.19, 0.23, 43.27], [2.19, 3.37, 42.68], [4.91, 4.05, 42.54], [0.82, 8.53, 42.09], [3.6, 6.39, 41.82], [5.28, 1.5, 41.45], [3.71, 9.72, 41.0], [2.56, 1.35, 40.78], [0.95, 5.32, 40.66], [3.78, 3.8, 39.91], [2.17, 7.77, 39.8], [1.03, 10.47, 39.57], [4.97, 7.63, 39.12], [1.13, 2.73, 38.76], [3.96, 0.61, 38.53], [5.31, 5.08, 38.04], [2.51, 5.77, 37.88], [2.47, 8.86, 37.2], [5.29, 9.53, 37.15], [3.86, 3.0, 36.71], [0.96, 0.86, 36.58], [4.97, 6.97, 36.1], [0.99, 4.16, 35.63], [2.14, 6.82, 35.37], [3.74, 11.0, 35.5], [0.82, 10.0, 34.09], [2.38, 2.04, 34.57], [3.71, 4.78, 34.02], [5.18, 1.98, 33.63], [3.66, 8.34, 33.58], [1.27, 8.53, 31.09]], "largest_force_eV_per_A": 0.014}, "notes_on_the_results": {"warnings": ["SrBi₂Ta₂O₉'s bare levels, and so the dipole, are those of its partly filled plane, and may be far from a real surface's. So may the line-up, where the crystals hardly bond.", "The joined cell has rearranged, moving an atom of O in SrBi₂Ta₂O₉ by 2.6 Å and an atom of Hf in Hf₃Ge by 3.2 Å, and another search could end elsewhere.", "The crystals have begun to react or mix, and the values include that. These atoms have lost at least half of their shortest bonds to their own crystal, and are bonded to the other: 2 Bi of SrBi₂Ta₂O₉ (from O to Hf) and 4 O of SrBi₂Ta₂O₉ (from Bi to Hf).", "Alone, the slab of SrBi₂Ta₂O₉ has rearranged, moving an atom of Bi by 2.8 Å. Its bare levels are that slab's, and the work is measured against it.", "The method joins the film to the table's slab again only where under 0.5 J/m² of work is left, so this joined cell is the search's own, and may not be the lowest. A lower one would have a higher work, and could have another line-up and dipole.", "The comparison with measurements had each search's own bare slabs and joined cell, so it doesn't test a work that is found this way.", "The comparison with measurements had no search of the whole zone, and took every spin–orbit shift from r²SCAN, so it doesn't test how the edges of SrBi₂Ta₂O₉ are found here."]}, "run_times": ["structure search with the learned potential PET-MAD and D3 (160 atoms): 758 s on 16 vCPUs (AMD EPYC).", "r²SCAN+rVV10 potentials and edges of a bulk crystal in our DFT code (28 atoms): 16 s on 16 vCPUs (AMD EPYC).", "HSE06 band edges of a bulk crystal in our DFT code (28 atoms): 33 s on 60 vCPUs (AMD EPYC).", "r²SCAN+rVV10 relaxation of a slab in our DFT code, 8 runs (48 to 160 atoms): 136 to 4,047 s each on 16 vCPUs (Intel Xeon).", "r²SCAN+rVV10 single point of a slab in our DFT code, 3 runs (160 atoms): 311 to 495 s each on 60 vCPUs (AMD EPYC, Intel Xeon).", "r²SCAN+rVV10 single point of a slab in our DFT code, 4 runs (48 to 112 atoms): 128 to 238 s each on 16 vCPUs (AMD EPYC, Intel Xeon).", "r²SCAN+rVV10 single point of the table's slab in our DFT code (112 atoms): 247 s on 16 vCPUs (Intel Xeon).", "HSE06 band edges of SrBi₂Ta₂O₉, at listed points and over the zone, in our DFT code (28 atoms): 77 s on 16 vCPUs (AMD EPYC).", "HSE06 band edges of SrBi₂Ta₂O₉ over the zone, without and with spin–orbit coupling, each started from r²SCAN, in our DFT code (28 atoms): 733 s on 16 vCPUs (Intel Xeon)."]}